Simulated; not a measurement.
{"series": "Guests in Nb₄N₃, between the sites", "what_changes": "the guest", "about": "These values are gathered from the members' own records, and the series may have further members that aren't given here. A pair of members is compared in the methods that have both. The methods disagree on it if two put it in opposite orders, each by more than any stated margin, and it's otherwise too close to tell if one is within that margin. Signs are counted likewise. A percentage is null where the mean size is within the margin. Agreement between methods doesn't show that they're right.", "quantities": [{"quantity": "the solution energy from the guest's element, in eV", "methods_and_checks": ["Calculated in the DFT code at 0 K, at r²SCAN's structures, which began from a learned potential's search. The other methods are single points. These solution energies haven't been checked against measurements."], "members": [{"member": "Li", "r²SCAN": 3.49, "PBEsol": 3.22, "RPBE": 3.31, "optB86b-vdW": 3.23}, {"member": "Be", "r²SCAN": 1.19, "PBEsol": 1.04, "RPBE": 1.07, "optB86b-vdW": 1.03}, {"member": "Na", "r²SCAN": 7.51, "PBEsol": 7.49, "RPBE": 7.52, "optB86b-vdW": 7.32}, {"member": "Mg", "r²SCAN": 6.81, "PBEsol": 6.78, "RPBE": 6.63, "optB86b-vdW": 6.59}, {"member": "Al", "r²SCAN": 5.13, "PBEsol": 4.77, "RPBE": 4.75, "optB86b-vdW": 4.66}, {"member": "Si", "r²SCAN": 3.23, "PBEsol": 2.84, "RPBE": 2.94, "optB86b-vdW": 2.89}, {"member": "Ti", "r²SCAN": 5.62, "PBEsol": 5.43, "RPBE": 5.46, "optB86b-vdW": 5.32}, {"member": "V", "r²SCAN": 5.18, "PBEsol": 5.01, "RPBE": 4.99, "optB86b-vdW": 4.93}, {"member": "Cr", "r²SCAN": 5.37, "PBEsol": 4.89, "RPBE": 4.89, "optB86b-vdW": 4.83}, {"member": "Mn", "r²SCAN": 4.44, "PBEsol": 3.89, "RPBE": 3.94, "optB86b-vdW": 3.78}, {"member": "Fe", "r²SCAN": 3.63, "PBEsol": 2.94, "RPBE": 3.12, "optB86b-vdW": 2.89}, {"member": "Co", "r²SCAN": 2.58, "PBEsol": 2.24, "RPBE": 2.38, "optB86b-vdW": 2.18}, {"member": "Ni", "r²SCAN": 2.06, "PBEsol": 1.9, "RPBE": 2.03, "optB86b-vdW": 1.85}, {"member": "Cu", "r²SCAN": 2.95, "PBEsol": 2.74, "RPBE": 2.9, "optB86b-vdW": 2.71}, {"member": "Zn", "r²SCAN": 3.75, "PBEsol": 3.45, "RPBE": 3.68, "optB86b-vdW": 3.44}, {"member": "Ga", "r²SCAN": 3.89, "PBEsol": 3.56, "RPBE": 3.8, "optB86b-vdW": 3.57}, {"member": "Ge", "r²SCAN": 3.74, "PBEsol": 3.38, "RPBE": 3.61, "optB86b-vdW": 3.4}, {"member": "Mo", "r²SCAN": 7.24, "PBEsol": 7.06, "RPBE": 6.85, "optB86b-vdW": 6.94}, {"member": "Ru", "r²SCAN": 5.26, "PBEsol": 5.28, "RPBE": 5.08, "optB86b-vdW": 5.09}, {"member": "Pd", "r²SCAN": 4.05, "PBEsol": 3.9, "RPBE": 3.92, "optB86b-vdW": 3.8}, {"member": "Ag", "r²SCAN": 6.01, "PBEsol": 5.63, "RPBE": 5.78, "optB86b-vdW": 5.56}, {"member": "Cd", "r²SCAN": 7.24, "PBEsol": 6.76, "RPBE": 7.01, "optB86b-vdW": 6.7}, {"member": "In", "r²SCAN": 7.75, "PBEsol": 7.35, "RPBE": 7.56, "optB86b-vdW": 7.3}, {"member": "Sn", "r²SCAN": 7.57, "PBEsol": 7.25, "RPBE": 7.29, "optB86b-vdW": 7.16}, {"member": "Sb", "r²SCAN": 7.09, "PBEsol": 6.79, "RPBE": 6.81, "optB86b-vdW": 6.7}, {"member": "Ta", "note": "In its lowest form the guest has taken a host atom's site, and pushed that atom out.", "r²SCAN": 7.74, "PBEsol": 7.6, "RPBE": 7.39, "optB86b-vdW": 7.46}, {"member": "W", "r²SCAN": 8.05, "PBEsol": 7.85, "RPBE": 7.63, "optB86b-vdW": 7.7}, {"member": "Re", "r²SCAN": 7.31, "PBEsol": 7.26, "RPBE": 6.99, "optB86b-vdW": 7.09}, {"member": "Os", "r²SCAN": 6.29, "PBEsol": 6.36, "RPBE": 6.07, "optB86b-vdW": 6.1}, {"member": "Ir", "r²SCAN": 4.57, "PBEsol": 4.7, "RPBE": 4.46, "optB86b-vdW": 4.47}, {"member": "Pt", "r²SCAN": 3.89, "PBEsol": 3.94, "RPBE": 3.8, "optB86b-vdW": 3.77}, {"member": "Au", "r²SCAN": 5.25, "PBEsol": 5.06, "RPBE": 5.08, "optB86b-vdW": 4.96}], "agreement": {"margin": 0.05, "PBEsol against r²SCAN": {"on_each_member's_sign": {"agree": 32, "disagree": 0}, "on_each_pair's_order": {"agree": 476, "disagree": 6, "too_close_to_tell": 14}, "mean_difference": -0.235, "mean_absolute_difference_as_percent_of_the_mean_size": 4.9, "mean_absolute_difference_in_changes_between_members_as_percent_of_their_mean_size": 9.9}, "RPBE against r²SCAN": {"on_each_member's_sign": {"agree": 32, "disagree": 0}, "on_each_pair's_order": {"agree": 479, "disagree": 6, "too_close_to_tell": 11}, "mean_difference": -0.223, "mean_absolute_difference_as_percent_of_the_mean_size": 4.3, "mean_absolute_difference_in_changes_between_members_as_percent_of_their_mean_size": 7.2}, "optB86b-vdW against r²SCAN": {"on_each_member's_sign": {"agree": 32, "disagree": 0}, "on_each_pair's_order": {"agree": 478, "disagree": 5, "too_close_to_tell": 13}, "mean_difference": -0.327, "mean_absolute_difference_as_percent_of_the_mean_size": 6.3, "mean_absolute_difference_in_changes_between_members_as_percent_of_their_mean_size": 7.6}}}, {"quantity": "the migration barrier as an interstitial, along the easiest direction, in eV", "methods_and_checks": ["Calculated in the DFT code at 0 K, at r²SCAN's structures, which began from a learned potential's search. The other methods are single points. Interstitials' barriers in compounds haven't been checked against measurements."], "members": [{"member": "Li", "r²SCAN": 1.53, "PBEsol": 1.94, "RPBE": 1.63, "optB86b-vdW": 1.76}, {"member": "Be", "note": "Its own record lists a doubt.", "r²SCAN": 3.87, "PBEsol": 4.12, "RPBE": 3.8, "optB86b-vdW": 3.96}, {"member": "Na", "r²SCAN": 2.27, "PBEsol": 2.77, "RPBE": 2.39, "optB86b-vdW": 2.59}, {"member": "Mg", "r²SCAN": 2.31, "PBEsol": 2.66, "RPBE": 2.36, "optB86b-vdW": 2.5}, {"member": "Al", "r²SCAN": 3.0, "PBEsol": 3.21, "RPBE": 2.76, "optB86b-vdW": 3.12}, {"member": "Si", "r²SCAN": 3.3, "PBEsol": 3.66, "RPBE": 3.33, "optB86b-vdW": 3.53}, {"member": "Ti", "r²SCAN": 1.92, "PBEsol": 2.1, "RPBE": 1.81, "optB86b-vdW": 2.01}, {"member": "V", "r²SCAN": 2.54, "PBEsol": 2.81, "RPBE": 2.46, "optB86b-vdW": 2.67}, {"member": "Cr", "r²SCAN": 2.45, "PBEsol": 2.69, "RPBE": 2.37, "optB86b-vdW": 2.56}, {"member": "Mn", "note": "Its own record lists a doubt.", "r²SCAN": 2.28, "PBEsol": 2.58, "RPBE": 2.25, "optB86b-vdW": 2.54}, {"member": "Fe", "r²SCAN": 2.89, "PBEsol": 3.14, "RPBE": 2.78, "optB86b-vdW": 3.09}, {"member": "Co", "r²SCAN": 3.6, "PBEsol": 3.88, "RPBE": 3.48, "optB86b-vdW": 3.83}, {"member": "Ni", "note": "Its own record lists a doubt.", "r²SCAN": 3.54, "PBEsol": 3.7, "RPBE": 3.38, "optB86b-vdW": 3.63}, {"member": "Cu", "note": "Its own record lists a doubt.", "r²SCAN": 3.65, "PBEsol": 3.89, "RPBE": 3.53, "optB86b-vdW": 3.76}, {"member": "Zn", "note": "Its own record lists a doubt.", "r²SCAN": 3.52, "PBEsol": 3.85, "RPBE": 3.45, "optB86b-vdW": 3.7}, {"member": "Ga", "r²SCAN": 3.45, "PBEsol": 3.82, "RPBE": 3.41, "optB86b-vdW": 3.67}, {"member": "Ge", "note": "Its own record lists a doubt.", "r²SCAN": 3.97, "PBEsol": 4.05, "RPBE": 3.74, "optB86b-vdW": 4.0}, {"member": "Mo", "note": "Its own record lists a doubt.", "r²SCAN": 2.62, "PBEsol": 2.93, "RPBE": 2.54, "optB86b-vdW": 2.78}, {"member": "Ru", "r²SCAN": 3.16, "PBEsol": 3.57, "RPBE": 3.04, "optB86b-vdW": 3.53}, {"member": "Pd", "r²SCAN": 3.16, "PBEsol": 3.35, "RPBE": 3.0, "optB86b-vdW": 3.29}, {"member": "Ag", "r²SCAN": 3.17, "PBEsol": 3.47, "RPBE": 3.08, "optB86b-vdW": 3.39}, {"member": "Cd", "r²SCAN": 3.05, "PBEsol": 3.32, "RPBE": 2.83, "optB86b-vdW": 3.2}, {"member": "In", "r²SCAN": 2.96, "PBEsol": 3.04, "RPBE": 2.65, "optB86b-vdW": 3.02}, {"member": "Sn", "r²SCAN": 2.91, "PBEsol": 3.04, "RPBE": 2.65, "optB86b-vdW": 2.98}, {"member": "Sb", "r²SCAN": 3.8, "PBEsol": 3.86, "RPBE": 3.47, "optB86b-vdW": 3.8}, {"member": "Ta", "note": "In its lowest form the guest has taken a host atom's site, and pushed that atom out.", "r²SCAN": 1.2, "PBEsol": 1.05, "RPBE": 1.07, "optB86b-vdW": 1.04}, {"member": "W", "note": "Its own record lists a doubt.", "r²SCAN": 2.69, "PBEsol": 2.81, "RPBE": 2.49, "optB86b-vdW": 2.75}, {"member": "Re", "note": "Its own record lists a doubt.", "r²SCAN": 2.64, "PBEsol": 2.63, "RPBE": 2.32, "optB86b-vdW": 2.59}, {"member": "Os", "r²SCAN": 2.97, "PBEsol": 2.91, "RPBE": 2.61, "optB86b-vdW": 2.89}, {"member": "Ir", "r²SCAN": 3.42, "PBEsol": 3.36, "RPBE": 3.03, "optB86b-vdW": 3.34}, {"member": "Pt", "r²SCAN": 3.31, "PBEsol": 3.54, "RPBE": 3.22, "optB86b-vdW": 3.43}, {"member": "Au", "r²SCAN": 3.42, "PBEsol": 3.67, "RPBE": 3.3, "optB86b-vdW": 3.55}], "agreement": {"margin": 0.05, "all methods": {"on_each_member's_sign": {"agree": 32, "disagree": 0}, "on_each_pair's_order": {"agree": 435, "disagree": 16, "too_close_to_tell": 45}}, "PBEsol against r²SCAN": {"on_each_member's_sign": {"agree": 32, "disagree": 0}, "on_each_pair's_order": {"agree": 441, "disagree": 14, "too_close_to_tell": 41}, "mean_difference": 0.214, "mean_absolute_difference_as_percent_of_the_mean_size": 7.8, "mean_absolute_difference_in_changes_between_members_as_percent_of_their_mean_size": 22.7}, "RPBE against r²SCAN": {"on_each_member's_sign": {"agree": 32, "disagree": 0}, "on_each_pair's_order": {"agree": 449, "disagree": 8, "too_close_to_tell": 39}, "mean_difference": -0.136, "mean_absolute_difference_as_percent_of_the_mean_size": 5.2, "mean_absolute_difference_in_changes_between_members_as_percent_of_their_mean_size": 19.3}, "optB86b-vdW against r²SCAN": {"on_each_member's_sign": {"agree": 32, "disagree": 0}, "on_each_pair's_order": {"agree": 450, "disagree": 8, "too_close_to_tell": 38}, "mean_difference": 0.123, "mean_absolute_difference_as_percent_of_the_mean_size": 4.9, "mean_absolute_difference_in_changes_between_members_as_percent_of_their_mean_size": 17.6}}}]}